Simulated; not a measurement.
{"material": "I4₁/amd TiO₂(112) on P6₃mc ZnO(11-20)", "family": "junctions of semiconductors and insulators", "design": {"substrate": "ZnO", "film": "TiO2 I4_1/amd", "fit": 1}, "method": "One abrupt interface between two stoichiometric slabs in vacuum, at 0 K, with the film strained to the substrate. Indices are on the axes of each space group's standard setting. Each crystal was relaxed beforehand in r²SCAN+rVV10 in VASP. The learned potential PET-MAD ranked its faces and endings, and with D3 chose the arrangement, and but for magnetic metals and some other magnets set the film's thinning and inner displacements and each slab's far face, which DFT holds as they are. r²SCAN+rVV10 in our DFT code (PAW, 480 eV, dipole correction) relaxed up to 6 Å on each side of the interface, and the same atoms of each slab alone, for up to three pairs of endings. The values are those of the pair with the highest work of separation less the cost of its two cuts, which is the potential's less what the bare slabs gain in DFT. Band edges are those of the unstrained bulk crystals in HSE06, plus any spin–orbit shift from r²SCAN in VASP, lined up by the atoms' potentials in each slab's middle, and followed to the interface along any field there.", "check_against_measurements": {"summary": "The valence offsets were compared with published measurements on 103 pairs, whatever face was measured, and the conduction offsets on 40, many of them derived from measured gaps. They were 0.91 and 0.93 eV off (root mean square). Half of the valence offsets were within 0.38 eV, but 19 missed by over 1 eV, and the worst by 3.9 eV. Sorted afterwards, those with a face that is said to be made neutral by a partly filled plane, or with a warning of a field, did no better than predicting no change, and those with a gap of over 6 eV were about 1.2 eV off. The work and the dipole are unchecked. About a fifth of the library was added after this comparison: most of its magnets, ordered alloys and semimetals, every crystal of over 24 atoms, and those with Pr, Nd or a noble gas.", "properties": {"valence offset": {"bar": "missed, with a mean error in a change of 0.92 eV, against a bar of 0.35 and 1.76 for predicting no change", "least_change_taken_as_resolved": "0.95 eV"}, "conduction offset": {"bar": "missed, with a mean error in a change of 0.70 eV, against a bar of 0.35 and 1.42 for predicting no change", "least_change_taken_as_resolved": "0.95 eV"}}}, "known_limit": "Our DFT code often warns that a k-mesh, which is shifted off Γ, lacks the crystal's symmetry. For 107 bulk crystals with that warning, the HSE06 gaps were within 0.1 eV of VASP's. Its effect on the slabs is untested.", "warnings": ["Nothing tests how far the two crystals would react in time, or whether this interface could be grown. Other faces, endings or oxygen contents can give very different values."], "substrate": {"formula": "ZnO", "space_group": "P6_3mc", "lattice_lengths_A": [3.232, 3.232, 5.202], "face": "(11-20)", "cells_in_the_ending": 1, "outer_planes_before_relaxing": "Zn₂O₂, Zn₂O₂ at 1.6 Å", "on_the_relaxed_bare_face": "each element's outermost atom lies at a depth of 0.0 Å for O and 0.2 Å for Zn", "hse06_gap_eV": 2.52, "r2scan_rvv10_gap_without_spin_orbit_coupling_eV": 1.19, "spin_orbit_coupling_included": true, "bare_ionisation_energy_eV": 7.19, "bare_electron_affinity_eV": 4.67}, "film": {"formula": "TiO2", "space_group": "I4_1/amd", "lattice_lengths_A": [3.785, 3.785, 9.516], "face": "(112)", "cells_in_the_ending": 1, "outer_planes_before_relaxing": "O₂, Ti₂ at 1.0 Å, O₂ at 1.9 Å, O₂ at 2.3 Å", "on_the_relaxed_bare_face": "each element's outermost atom lies at a depth of 0.0 Å for O and 1.0 Å for Ti", "note": "The lattice lengths are the unstrained crystal's, and the bare levels the strained film's.", "hse06_gap_eV": 3.59, "r2scan_rvv10_gap_without_spin_orbit_coupling_eV": 2.48, "spin_orbit_coupling_included": false, "bare_ionisation_energy_eV": 8.74, "bare_electron_affinity_eV": 5.15}, "fit": "1 cell of TiO₂(112) on 1 of ZnO(11-20), with [1-10] along [0001], in 29.1 Å² and 104 atoms; the film is strained by +2.5% and −2.8% in the plane and +0.6% along its normal", "values": {"valence_offset_eV": -0.35, "conduction_offset_eV": 0.72, "work_of_separation_J_per_m2": 1.63, "shortest_distance_across_A": 1.91, "interface_dipole_eV": 1.2, "alignment": "straddling (type I), with the lower conduction edge in ZnO and the higher valence edge in ZnO"}, "standard_errors": {}, "definitions": {"valence_offset_eV": "The film's valence edge less the substrate's.", "conduction_offset_eV": "The film's conduction edge less the substrate's.", "work_of_separation_J_per_m2": "The energy to part the interface into two relaxed slabs, with the film still strained.", "shortest_distance_across_A": "The shortest distance between an atom of the substrate and one of the film.", "interface_dipole_eV": "How far joining raises the film's levels against the substrate's, from where a common vacuum level puts them."}, "search": ["the learned potential PET-MAD, with D3's dispersion, relaxed 32 placings, and has a work of separation of 1.66 J/m² for this one", "ZnO ends, before relaxing and in one cell of its face, in Zn₂O₂, Zn₂O₂ at 1.6 Å", "TiO₂ ends, before relaxing and in one cell of its face, in O₂, Ti₂ at 1.0 Å, O₂ at 1.9 Å, O₂ at 2.3 Å"], "other_endings": [], "bonding": "shortest distance across 1.91 Å (O–Zn, the film's atom first); contacts within 1.17 times their covalent radii and 0.7 Å of both atoms' shortest: O–Zn 6.9 per nm² at 1.91–1.93 Å, Ti–O 6.9 per nm² at 2.08–2.20 Å", "structure": {"cell_A": [[5.202, 0.0, 0.0], [0.0, 5.598, 0.0], [0.0, 0.0, 53.76]], "symbols": "Zn Zn O O Zn Zn O O Zn Zn O O Zn Zn O O Zn Zn O O Zn Zn O O Zn Zn O O Zn Zn O O Zn Zn O O Zn Zn O O Zn Zn O O Zn Zn O O Zn Zn O O Zn Zn O O O O Ti Ti O O O O Ti Ti O O O O Ti Ti O O O O Ti Ti O O O O Ti Ti O O O O Ti Ti O O O O Ti Ti O O O O Ti Ti O O", "substrate_atoms": 56, "positions_from_the_learned_potential_A": [[5.06, 0.71, 7.01], [2.47, 4.9, 7.01], [3.24, 0.98, 6.76], [0.64, 4.63, 6.77], [5.2, 3.69, 8.33], [2.6, 1.91, 8.34], [3.23, 3.76, 8.39], [0.63, 1.84, 8.39], [5.19, 0.92, 10.02], [2.59, 4.68, 10.02], [3.22, 0.95, 9.98], [0.62, 4.65, 9.98], [0.0, 3.73, 11.61], [2.6, 1.87, 11.61], [3.23, 3.73, 11.61], [0.63, 1.87, 11.61], [0.0, 0.93, 13.22], [2.6, 4.66, 13.22], [3.23, 0.93, 13.22], [0.63, 4.66, 13.22], [0.0, 3.73, 14.84], [2.6, 1.87, 14.84], [3.23, 3.73, 14.84], [0.63, 1.87, 14.84], [0.0, 0.93, 16.45], [2.6, 4.66, 16.45], [3.23, 0.93, 16.45], [0.63, 4.66, 16.45], [0.0, 3.73, 18.07], [2.6, 1.87, 18.07], [3.23, 3.73, 18.07], [0.63, 1.87, 18.07], [0.0, 0.93, 19.69], [2.6, 4.66, 19.69], [3.23, 0.93, 19.69], [0.63, 4.66, 19.69], [0.0, 3.73, 21.3], [2.6, 1.87, 21.3], [3.23, 3.73, 21.3], [0.63, 1.87, 21.3], [0.02, 0.93, 22.92], [2.61, 4.66, 22.92], [3.25, 0.92, 22.89], [0.63, 4.66, 22.91], [5.2, 3.72, 24.51], [2.6, 1.9, 24.44], [3.22, 3.76, 24.57], [0.64, 1.86, 24.55], [0.07, 0.93, 26.21], [2.59, 4.73, 26.18], [3.29, 0.96, 26.04], [0.63, 4.66, 26.1], [0.0, 3.75, 27.76], [2.66, 2.05, 27.42], [3.27, 3.92, 27.85], [0.66, 1.9, 27.82], [3.81, 4.41, 46.99], [5.02, 1.61, 47.0], [4.0, 2.88, 46.03], [4.84, 0.09, 46.03], [5.19, 3.77, 45.06], [3.65, 0.97, 45.06], [1.11, 0.31, 44.7], [2.53, 3.11, 44.7], [1.26, 4.2, 43.72], [2.37, 1.4, 43.72], [2.5, 5.24, 42.77], [1.13, 2.44, 42.77], [3.72, 1.72, 42.34], [5.11, 4.52, 42.35], [3.78, 5.58, 41.4], [5.06, 2.78, 41.4], [5.08, 1.03, 40.43], [3.76, 3.83, 40.43], [1.16, 3.07, 40.02], [2.48, 0.28, 40.02], [1.18, 1.33, 39.05], [2.46, 4.13, 39.05], [2.48, 2.38, 38.08], [1.16, 5.18, 38.09], [3.76, 4.42, 37.67], [5.08, 1.62, 37.67], [3.78, 2.67, 36.7], [5.06, 5.47, 36.7], [5.08, 3.72, 35.74], [3.76, 0.92, 35.74], [1.16, 0.17, 35.32], [2.48, 2.97, 35.32], [1.18, 4.02, 34.36], [2.46, 1.22, 34.36], [2.53, 5.05, 33.47], [1.15, 2.26, 33.39], [3.73, 1.55, 32.96], [5.1, 4.32, 32.98], [3.8, 5.37, 32.03], [5.05, 2.55, 32.01], [5.05, 0.83, 31.04], [3.85, 3.67, 31.01], [1.08, 2.87, 30.58], [2.37, 5.49, 30.8], [1.26, 1.0, 29.7], [2.44, 3.79, 29.74], [2.86, 1.88, 29.31], [1.07, 4.94, 28.85]], "relaxed_positions_A": [[5.06, 0.71, 7.01], [2.47, 4.9, 7.01], [3.24, 0.98, 6.76], [0.64, 4.63, 6.77], [5.2, 3.69, 8.33], [2.6, 1.91, 8.34], [3.23, 3.76, 8.39], [0.63, 1.84, 8.39], [5.19, 0.92, 10.02], [2.59, 4.68, 10.02], [3.22, 0.95, 9.98], [0.62, 4.65, 9.98], [0.0, 3.73, 11.61], [2.6, 1.87, 11.61], [3.23, 3.73, 11.61], [0.63, 1.87, 11.61], [0.0, 0.93, 13.22], [2.6, 4.66, 13.22], [3.23, 0.93, 13.22], [0.63, 4.66, 13.22], [0.0, 3.73, 14.84], [2.6, 1.87, 14.84], [3.23, 3.73, 14.84], [0.63, 1.87, 14.84], [0.0, 0.93, 16.45], [2.6, 4.66, 16.45], [3.23, 0.93, 16.45], [0.63, 4.66, 16.45], [0.0, 3.73, 18.07], [2.6, 1.87, 18.07], [3.23, 3.73, 18.07], [0.63, 1.87, 18.07], [0.0, 0.93, 19.69], [2.6, 4.66, 19.69], [3.23, 0.93, 19.69], [0.63, 4.66, 19.69], [0.0, 3.73, 21.3], [2.6, 1.87, 21.3], [3.23, 3.73, 21.3], [0.63, 1.87, 21.3], [0.02, 0.93, 22.93], [2.61, 4.66, 22.92], [3.25, 0.92, 22.89], [0.64, 4.66, 22.91], [5.2, 3.72, 24.51], [2.6, 1.9, 24.44], [3.22, 3.76, 24.56], [0.64, 1.86, 24.55], [0.07, 0.93, 26.22], [2.59, 4.73, 26.19], [3.29, 0.96, 26.03], [0.63, 4.66, 26.09], [0.01, 3.76, 27.77], [2.67, 2.04, 27.43], [3.28, 3.92, 27.85], [0.67, 1.9, 27.82], [3.81, 4.43, 47.02], [5.02, 1.63, 47.02], [4.0, 2.9, 46.06], [4.84, 0.1, 46.06], [5.19, 3.78, 45.09], [3.65, 0.98, 45.09], [1.11, 0.33, 44.73], [2.53, 3.13, 44.73], [1.26, 4.22, 43.75], [2.37, 1.42, 43.75], [2.5, 5.26, 42.8], [1.13, 2.46, 42.8], [3.73, 1.74, 42.37], [5.11, 4.54, 42.37], [3.78, 5.6, 41.42], [5.06, 2.8, 41.43], [5.08, 1.05, 40.46], [3.76, 3.85, 40.46], [1.16, 3.09, 40.05], [2.48, 0.29, 40.04], [1.18, 1.35, 39.08], [2.46, 4.14, 39.08], [2.48, 2.4, 38.11], [1.16, 5.19, 38.11], [3.76, 4.44, 37.7], [5.08, 1.64, 37.7], [3.78, 2.69, 36.73], [5.06, 5.49, 36.73], [5.08, 3.74, 35.77], [3.76, 0.94, 35.77], [1.16, 0.19, 35.35], [2.48, 2.99, 35.35], [1.18, 4.04, 34.39], [2.46, 1.24, 34.39], [2.53, 5.07, 33.49], [1.16, 2.27, 33.41], [3.73, 1.56, 32.98], [5.11, 4.33, 33.0], [3.8, 5.37, 32.06], [5.05, 2.55, 32.04], [5.04, 0.84, 31.04], [3.85, 3.67, 31.02], [1.1, 2.86, 30.61], [2.37, 5.5, 30.82], [1.27, 0.99, 29.73], [2.44, 3.79, 29.75], [2.87, 1.88, 29.32], [1.08, 4.93, 28.87]], "largest_force_eV_per_A": 0.013}, "run_times": ["structure search with the learned potential PET-MAD and D3 (104 atoms): 213 s on 16 vCPUs (AMD EPYC).", "r²SCAN+rVV10 potentials and edges of a bulk crystal in our DFT code, 2 runs (4 to 6 atoms): 4 to 7 s each on 16 vCPUs (AMD EPYC, Intel Xeon).", "HSE06 band edges of a bulk crystal in our DFT code, 2 runs (4 to 6 atoms): 8 to 13 s each on 16 vCPUs (AMD EPYC, Intel Xeon).", "r²SCAN+rVV10 relaxation of a slab in our DFT code, 3 runs (48 to 104 atoms): 27 to 236 s each on 16 vCPUs (AMD EPYC, Intel Xeon).", "r²SCAN+rVV10 single point of a slab in our DFT code, 3 runs (48 to 104 atoms): 14 to 70 s each on 16 vCPUs (AMD EPYC)."]}